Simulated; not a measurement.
{"formula": "Nb2Cu3Al", "space_group": "P6_3/mmc", "property": "magnetic ground state among collinear orders", "method": {"name": "r²SCAN", "program": "dft", "known_error": "On metals with no moment on V to Ni or in an f shell in our tests, it told rightly whether a magnet has a net moment or is an antiferromagnet in 4 of 7, gave moments to 7 of 18 that have no magnetic order, and made weak magnets' moments several times too large. Its competing phases and elements may have used any of our builds. Put on one zero, their energies agreed within 0.13 meV per atom in nine of ten, but about one magnetic run in fifty ended in another state."}, "notes": ["The moments are spins alone, and a site's is that within a sphere whose radius is about 0.4 of its atom's shortest bond.", "r²SCAN can give a metal moments that are too large, or that the real one lacks, and can choose the wrong order."], "caution": "Some of these results are doubtful; see the notes after them.", "values": {"magnetic_order": "ferromagnetic", "kind_of_order_is_decided_in_this_method": true, "net_moment_μB_per_formula_unit": 1.74, "magnetisation_T": 0.24, "site_moments_μB": {"Nb": 0.55, "Cu": 0.07}, "spin_polarisation_at_fermi_level_percent": -53, "list_of_orders": [{"order": "parallel spins", "energy_meV_per_magnetic_atom": 0}, {"order": "spins opposed in none of the Nb–Nb pairs at 2.95 Å, 1/3 at 3.04 Å and 2/3 at 5.81 Å", "energy_meV_per_magnetic_atom": 13.3}, {"order": "spins opposed in none of the Nb–Nb pairs at 2.95 Å, 1/3 at 3.04 Å and all at 5.81 Å", "energy_meV_per_magnetic_atom": 14.8}, {"order": "spins opposed in none of the Nb–Nb pairs at 2.95 Å, all at 3.04 Å and all at 5.81 Å (0.4 μB on Nb)", "energy_meV_per_magnetic_atom": 19.6}, {"order": "spins opposed in all of the Nb–Nb pairs at 2.95 Å, none at 3.04 Å and none at 5.81 Å (0.4 μB on Nb)", "energy_meV_per_magnetic_atom": 25}]}, "structure": {"cell": {"a": 4.955, "c": 7.933}, "sites": [["Nb", "4f", "1/3", "2/3", 0.0639], ["Cu", "6h", 0.8287, 0.6574, 0.25], ["Al", "2a", 0, 0, 0]], "relaxed_in": "r²SCAN", "starting_structure": "a guess, made by putting other elements into another crystal's structure, and relaxing or resizing it with learned potentials"}, "ground_state": {"method": "r²SCAN", "program": "dft", "energy_above_hull_meV_per_atom": 40}, "notes_on_the_results": {"notes": ["By their coarse meshes of k-points, the list's energies can be several meV off.", "The polarisation is averaged over about 0.1 eV, and is negative since it favours the minority spin.", "This is the lowest state found from 11 collinear starts. The list's distances and energies, per Nb, are from rougher runs with fewer k-points, on the structure relaxed from parallel spins. With the two compared states relaxed and with the full k-points, the best other state of short period (spins opposed in none of the pairs at 2.95 Å, 1/3 at 3.04 Å and all at 5.81 Å) lies 10.9 meV per Nb higher. An order that turns over less often, as with two layers up and two down, or unevenly, as with one spin in four, lies closer to parallel spins, at +9.3 meV per Nb with the full k-points, but isn't counted as the best other state. The list leaves out further states, from +21 up."]}}